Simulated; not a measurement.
{"formula": "BaLa2Ge2S8", "space_group": "Cc", "property": "orbital make-up of the electronic states", "method": {"name": "r²SCAN+rVV10, with Löwdin's projections of the states", "program": "our DFT code", "known_error": "In our tests on 61 crystals, our DFT code and VASP agreed within 0.05 eV on a centre and 1 point on a share nine times in ten, but another choice of orbitals often changes a share by 10 to 60% of itself, and typically moves a centre by 0.1 eV, or by 0.3 for an early metal's d and 0.7 for a metal's p."}, "notes": ["Our DFT code projects the states on free atoms' orbitals, made orthogonal by Löwdin's method, and our own script averages over energy, so counts and shares are approximate.", "A shell's centre is the mean energy of the middle 80% of its filled states, over all its element's atoms, and its marks are the means around their 10% and 90% points. Its count includes its share of the bonds, so a formally empty shell has one too.", "Energies are from the valence-band top, and states are counted down to −12 eV, or −17 for Ba 5p, La 5d, Ge 4s, Ge 4p and S 3p. A shell may have gaps between its marks, so its centre is a mean and needn't be a level. Weight in a distant band can pull a mark far out, and the centre too.", "The shares of the highest filled and the lowest empty state are means over any states that are degenerate with them. Those within 0.3 eV can differ, since a flatter band nearby can outweigh that state.", "The rest of the states lies in shells that aren't named, such as most elements' outer s, or in no orbital, as between the atoms. Most metals' empty p shells aren't projected on, so their neighbours' counts and shares take in part of that weight.", "The empty d shell of Ba is projected on for the shares, and not for the counts.", "The d shells of Ba and La are wide enough to take in part of the neighbours' states, so their weight in the filled states can be too high.", "The f shell of La is empty in the free atom, so its count is mixed in from other states, and its weight in the filled states depends much on the projection.", "r²SCAN puts the empty f levels of La too low, so their share of the lowest empty states can be too high.", "These states are calculated without spin–orbit coupling, which would split Ba 5p.", "The remaining notes are on the crystal's structure and ground state.", "The gap in r²SCAN+rVV10 is typically 20 to 30% too narrow, by our tests."], "structure": {"cell": {"a": 15.631, "b": 9.332, "c": 10.44, "beta": 118.52}, "sites": [["Ba", "4a", 0, 0.0735, 0], ["La", "4a", 0.1746, 0.4432, 0.4849], ["La", "4a", 0.3308, 0.0963, 0.9884], ["Ge", "4a", 0.0888, 0.2669, 0.7224], ["Ge", "4a", 0.2599, 0.2366, 0.2578], ["S", "4a", 0.0034, 0.4057, 0.7897], ["S", "4a", 0.0091, 0.2712, 0.4793], ["S", "4a", 0.1091, 0.0548, 0.8222], ["S", "4a", 0.1165, 0.3358, 0.1798], ["S", "4a", 0.2393, 0.3506, 0.796], ["S", "4a", 0.2626, 0.0134, 0.19], ["S", "4a", 0.33, 0.2366, 0.5006], ["S", "4a", 0.3367, 0.3661, 0.1636]], "relaxed_in": "r²SCAN+rVV10", "starting_structure": "a guess, made by putting other elements into another crystal's structure, and relaxing or resizing it with learned potentials"}, "values": {"filled_shells": {"Ba 5p": {"electrons_per_atom": 6.0, "centre_eV": -11.75, "lower_mark_eV": -12.5, "upper_mark_eV": -11.1}, "La 5d": {"electrons_per_atom": 1.6, "centre_eV": null, "lower_mark_eV": null, "upper_mark_eV": -0.8}, "La 4f": {"electrons_per_atom": 0.2, "centre_eV": -1.3, "lower_mark_eV": -4.4, "upper_mark_eV": -0.3}, "Ge 4s": {"electrons_per_atom": 1.2, "centre_eV": -9.69, "lower_mark_eV": -13.6, "upper_mark_eV": -6.5}, "Ge 4p": {"electrons_per_atom": 2.2, "centre_eV": null, "lower_mark_eV": null, "upper_mark_eV": -2.7}, "S 3p": {"electrons_per_atom": 4.7, "centre_eV": -1.84, "lower_mark_eV": -4.4, "upper_mark_eV": -0.4}}, "shares_within_0.3_eV_of_the_valence_band_top_percent": {"S 3p": 91, "La 5d": 2, "Ba 5d": 2, "La 4f": 1, "the rest": 3}, "shares_within_0.3_eV_of_the_conduction_band_bottom_percent": {"La 5d": 28, "S 3p": 23, "Ge 4s": 21, "La 4f": 11, "Ba 5d": 6, "Ge 4p": 2, "the rest": 9}, "shares_of_the_highest_filled_state_percent": {"S 3p": 91, "Ba 5d": 2, "La 5d": 2, "La 4f": 1, "Ge 4p": 1, "the rest": 2}, "shares_of_the_lowest_empty_state_percent": {"La 5d": 25, "S 3p": 24, "Ge 4s": 24, "La 4f": 10, "Ba 5d": 9, "Ge 4p": 2, "the rest": 8}}, "ground_state": {"method": "r²SCAN+rVV10", "program": "our DFT code", "energy_above_hull_meV_per_atom": 0, "magnetic_order": "none"}, "notes_on_the_results": {"notes": ["Part of La 5d lies far down, among the s bands, which pull its lower mark down to −11.8 eV, and can pull its centre too, which comes out at −3.18 eV, so neither is given as a value.", "Part of Ge 4p lies far down, among the s bands, which pull its lower mark down to −12.2 eV, and can pull its centre too, which comes out at −6.11 eV, so neither is given as a value.", "Ba 5p nowhere holds most of the states, so it has no band of its own."]}, "run_times": {"this_property": ["Our DFT code, r²SCAN+rVV10 single point with density of states, 2 runs (26 atoms, 48 k-points, 294-point k-mesh for the density of states): 2.7 to 3.1 min each on 16 vCPUs (AMD EPYC).", "Of these, the runs added for the analysis of the shells (methods run: r²SCAN+rVV10) used 50 vCPU-minutes.", "Of these, the runs added for the analysis of the band edges (methods run: r²SCAN+rVV10) used 43 vCPU-minutes.", "A calculation may also rest on runs that weren't added for it."]}}